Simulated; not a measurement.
{"formula": "Y2NbRu3", "space_group": "Cmmm", "property": "orbital make-up of the electronic states", "method": {"name": "r²SCAN, with Löwdin's projections of the states", "program": "our DFT code", "known_error": "In our tests on 61 crystals, our DFT code and VASP agreed within 0.05 eV on a centre and 1 point on a share nine times in ten, but another choice of orbitals often changes a share by 10 to 60% of itself, and typically moves a centre by 0.1 eV, or by 0.3 for an early metal's d and 0.7 for a metal's p."}, "notes": ["Our DFT code projects the states on free atoms' orbitals, made orthogonal by Löwdin's method, and our own script averages over energy, so counts and shares are approximate.", "A shell's centre is the mean energy of the middle 80% of its filled states, over all its element's atoms, and its marks are the means around their 10% and 90% points. Its count includes its share of the bonds, so a formally empty shell has one too.", "Energies are from the Fermi level, and states are counted down to −12 eV, or −17 for Y 4d and Nb 4d. A shell may have gaps between its marks, so its centre is a mean and needn't be a level. Weight in a distant band can pull a mark far out, and the centre too.", "Densities of states are of both spins, and are converged to about 5%, except beside narrow peaks and in dips. Those at the Fermi level are averaged over about 0.1 eV, so beside a steep edge they take in its tail.", "The rest of the states lies in shells that aren't named, such as most elements' outer s, or in no orbital, as between the atoms. Most metals' empty p shells aren't projected on, so their neighbours' counts and shares take in part of that weight.", "The d shell of Y is wide enough to take in part of the neighbours' states, so its weight in the filled states and at the Fermi level can be too high."], "values": {"filled_shells": {"Y 4d": {"electrons_per_atom": 2.1, "centre_eV": -2.23, "lower_mark_eV": -3.8, "upper_mark_eV": -0.7}, "Nb 4d": {"electrons_per_atom": 3.9, "centre_eV": -2.89, "lower_mark_eV": -4.1, "upper_mark_eV": -1.0}, "Ru 4d": {"electrons_per_atom": 7.4, "centre_eV": -2.17, "lower_mark_eV": -3.7, "upper_mark_eV": -0.9}}, "states_at_the_fermi_level_per_eV_per_atom": 0.29, "mean_states_per_eV_per_atom_in_ranges_from_the_fermi_level": {"−1.5 to 0 eV": 1.07, "−0.3 to 0 eV": 0.33, "0 to 0.3 eV": 0.27, "0 to 1.5 eV": 0.72}, "shares_at_the_fermi_level_percent": {"Ru 4d": 45, "Y 4d": 19, "Nb 4d": 12, "the rest": 24}, "states_at_the_fermi_level_per_eV_per_atom_of_its_element": {"Y 4d": 0.17, "Nb 4d": 0.21, "Ru 4d": 0.26}}, "structure": {"cell": {"a": 4.66, "b": 13.962, "c": 6.727}, "sites": [["Y", "2a", 0, 0, 0], ["Y", "2d", 0, 0, 0.5], ["Y", "4i", 0, 0.3341, 0], ["Nb", "4j", 0, 0.3318, 0.5], ["Ru", "4l", 0, 0.5, 0.2694], ["Ru", "8n", 0, 0.174, 0.2767]], "relaxed_in": "r²SCAN", "starting_structure": "a guess, made by putting other elements into a known structure and scaling its cell"}, "ground_state": {"method": "r²SCAN", "program": "our DFT code", "energy_above_hull_meV_per_atom": 17, "magnetic_order": "none"}, "notes_on_the_results": {"notes": ["Within 1.5 eV of the Fermi level the density of states, per eV and atom and averaged over about 0.1 eV, is highest (1.94) at −1.40 eV. Within 1.5 eV of the Fermi level it is lowest (0.27) at +0.20 eV.", "The remaining notes are on the crystal's structure and ground state.", "The crystal lies 17 meV per atom above another structure of this formula, one from our own calculations in space group Pmmm."]}, "run_times": {"this_property": ["Our DFT code, r²SCAN single point with density of states (12 atoms, 384 k-points, 2,250-point k-mesh for the density of states): 42 s on 16 vCPUs (AMD EPYC)."]}}